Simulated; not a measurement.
{"property": "energy of slip along a plane", "host": "AlN", "host_structure": "zinc-blende", "slip": "slip by 1/6[1 1 -2] on (1 1 1), in the glide set, beside an intrinsic fault, as in twinning", "series": ["The slip by 1/6[1 1 -2] on (1 1 1), in the glide set, beside an intrinsic fault, as in twinning in zinc-blende crystals", "Slip in zinc-blende AlN"], "definition": "It's the generalised stacking-fault energy: the excess over the perfect crystal, for each unit of area, as the crystal above a plane slips on that below. Its highest value is the unstable fault energy, and isn't a dislocation's Peierls barrier. On the straight path the atoms and the cell relax only along the normal. No atom relaxes along the vector, and the plane keeps its smallest cell, so a lower route may exist.", "method": "r²SCAN, with plane waves and PAW, in a leaning periodic cell of 18 atoms with no vacuum, and one slip plane in its 23 Å. The learned potential PET-MAD mapped 77 shifts, up to 0.6 Å to either side of the straight path. It found no route over 4% lower, and r²SCAN's top fell by under 2% when it was shaken and freed sideways. The plane waves faded out smoothly about a cutoff of 510 eV, with Gaussian smearing of 0.05 eV, and energies are taken to zero width. It was relaxed on 9×9×1 (generalised) k-points, and its energy is on 15×15×1 (generalised). The DFT code's search for lower electronic states ran on each final structure, and included magnetic ones. HSE06, PBEsol and LDA repeated the highest points and the end as single points on r²SCAN's structures, at 480, 480 and 480 eV. The structures were scaled by 1.002 for PBEsol and 0.994 for LDA, which brings the pure host to that functional's own volume. HSE06 took the coarser mesh, and its energies add r²SCAN's change from that to the finer one. There is no spin–orbit coupling, and no vibration or temperature. Neighbours are listed out to 2.31 Å, or to 1.22 times the nearest one's distance if that is more.", "known_errors": "The energy of slip hasn't been checked against measurements. Cells half as long again moved six curves' tops by 0.3% on average. A search on a wider grid, with about four times the points, found no lower unbroken path for any of 20 curves drawn at random.", "geometry_r2SCAN": {"vector_in_the_printed_cells_ang": [1.545, 0.892, 0.0], "its_length_ang": 1.784, "gap_between_the_atomic_planes_ang": 0.631}, "straight_path": {"highest_energy_mJ_per_m2": {"r2SCAN": 2213, "HSE06": 2198, "PBEsol": 2103, "LDA": 2224}, "agreement": "The methods agree on the sign. They span 121, or 6% of their mean size.", "its_share_of_the_vector": 0.5, "steepest_slope_r2SCAN_GPa": 42.29, "curve_r2SCAN": {"share_of_the_vector": [0.0, 0.1, 0.2, 0.3, 0.4, 0.5, 0.6, 0.7, 0.8, 0.9, 1.0], "energy_mJ_per_m2": [-167, 185, 899, 1590, 2055, 2213, 2044, 1572, 882, 177, -170], "restoring_stress_GPa": [0.0, 34.33, 42.07, 33.6, 17.86, -0.35, -18.42, -33.77, -41.74, -33.83, 0.0], "expansion_along_the_normal_ang": [-0.04, -0.02, 0.02, 0.07, 0.11, 0.12, 0.1, 0.07, 0.02, -0.02, -0.04], "gap_on_the_mesh_eV": [4.06, 3.74, 3.14, 2.58, 2.21, 2.11, 2.29, 2.71, 3.28, 3.88, 4.12], "shortest_distance_across_the_plane_ang": ["N–Al 1.89", "N–Al 1.82", "N–Al 1.78", "N–Al 1.76", "N–Al 1.74", "N–Al 1.74", "N–Al 1.75", "N–Al 1.76", "N–Al 1.78", "N–Al 1.82", "N–Al 1.89"]}, "at_the_highest_point_r2SCAN": {"on_the_coarser_mesh_mJ_per_m2": 2213, "nearest_inequivalent_atoms": [{"element": "N", "height_ang": -2.89, "neighbours_ang": "1 Al at 1.877, 3 Al at 1.891", "bader_charge_e": -2.49}, {"element": "Al", "height_ang": -2.27, "neighbours_ang": "1 N at 1.865, 3 N at 1.891", "bader_charge_e": 2.5}, {"element": "N", "height_ang": -0.4, "neighbours_ang": "2 Al at 1.742, 1 Al at 1.865", "bader_charge_e": -2.47}, {"element": "Al", "height_ang": 0.4, "neighbours_ang": "2 N at 1.742, 1 N at 1.876", "bader_charge_e": 2.47}, {"element": "N", "height_ang": 2.28, "neighbours_ang": "1 Al at 1.876, 3 Al at 1.891", "bader_charge_e": -2.51}, {"element": "Al", "height_ang": 2.91, "neighbours_ang": "1 N at 1.886, 3 N at 1.891", "bader_charge_e": 2.5}], "cell_ang": [[3.09, 0.0, 0.0], [1.545, 2.676, 0.0], [-0.773, 1.338, 22.824]], "atoms_ang": ["Al 1.545 0.892 0.353", "N 1.545 0.892 2.239", "Al 3.090 1.784 2.878", "N 3.090 1.784 4.763", "Al 1.545 2.676 5.402", "N 1.545 2.676 7.279", "Al 3.090 1.784 7.906", "N 3.090 1.784 9.770", "Al 2.318 3.122 10.575", "N 2.318 3.122 12.451", "Al 2.318 1.338 13.079", "N 2.318 1.338 14.965", "Al 0.773 2.230 15.604", "N 0.773 2.230 17.490", "Al 2.318 3.122 18.128", "N 2.318 3.122 20.014", "Al 2.318 1.338 20.653", "N 2.318 1.338 22.538"]}}, "energy_at_the_straight_path's_end_mJ_per_m2": {"r2SCAN": -170, "HSE06": -186, "PBEsol": -156, "LDA": -161}, "perfect_crystal_r2SCAN": {"space_group": "F-43m (216)", "unstrained_cell_to_which_the_indices_refer": {"a_ang": 4.37, "b_ang": 4.37, "c_ang": 4.37, "alpha": 90.0, "beta": 90.0, "gamma": 90.0}, "bulk_modulus_at_fixed_shape_and_sites_GPa": 210, "unstrained_gap_eV": 3.94, "atoms": [{"element": "Al", "neighbours_ang": "4 N at 1.892", "bader_charge_e": 2.49}, {"element": "N", "neighbours_ang": "4 Al at 1.892", "bader_charge_e": -2.49}]}, "run_times": ["r²SCAN relaxation of the perfect crystal, in the DFT code (2 atoms): 7 s on 8 vCPUs (AMD EPYC).", "a search of paths of slip on the learned potential PET-MAD (10 atoms): 23 s on 16 vCPUs (AMD EPYC).", "r²SCAN single points of the perfect crystal, in the DFT code (18 atoms): 23 s on 8 vCPUs (Intel Xeon).", "r²SCAN relaxations and single points along a slip, in the DFT code, 2 runs (18 atoms): 120 to 424 s each on 16 vCPUs (Intel Xeon).", "HSE06 single points on r²SCAN's structures, in the DFT code (18 atoms): 154 s on 16 vCPUs (AMD EPYC).", "PBEsol search for the perfect crystal's volume, in the DFT code (2 atoms): 5 s on 8 vCPUs (Intel Xeon).", "PBEsol single points on r²SCAN's structures, in the DFT code (18 atoms): 40 s on 16 vCPUs (Intel Xeon).", "LDA search for the perfect crystal's volume, in the DFT code (2 atoms): 5 s on 8 vCPUs (Intel Xeon).", "LDA single points on r²SCAN's structures, in the DFT code (18 atoms): 53 s on 16 vCPUs (Intel Xeon)."]}